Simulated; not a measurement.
{"series": "Pairs of C on a site of N with a defect on a site of O in orthorhombic Si2N2O, at the charge 0", "what_changes": "the partner", "about": "These values are gathered from the members' own records, and the series may have further members that aren't given here. A pair of members is compared in the methods that have both. The methods disagree on it if two put it in opposite orders, each by more than any stated margin, and it's otherwise too close to tell if one is within that margin. Signs are counted likewise. A percentage is null where the mean size is within the margin. Agreement between methods doesn't show that they're right.", "quantities": [{"quantity": "the relaxation volume, in Å³", "methods_and_checks": ["Plane-wave PAW DFT, from supercells' stresses, with each method on its own lattice. Against measurements, and as a share of their mean size, HSE06 missed the volumes of 12 dopants in Si, Ge, GaAs and diamond by 20% on average, the pressure shifts of 16 levels in Si, Ge, GaAs and InP by 19%, and the traceless dipoles of 6 defects in Si and diamond by 26%, with every clear sign right. Most of those levels' shifts are largely the band's own. No other host was checked, and so no oxide or nitride."], "members": [{"member": "N on a site of O", "HSE06": -0.2, "DD-r²SCAN": -0.1, "r²SCAN": 0.5}, {"member": "a vacancy of O", "HSE06": -3.8, "DD-r²SCAN": -3.8, "r²SCAN": -3.8}], "agreement": {"margin": 0.7, "all methods": {"on_each_member's_sign": {"agree": 1, "disagree": 0, "too_close_to_tell": 1}, "on_each_pair's_order": {"agree": 1, "disagree": 0}}, "DD-r²SCAN against HSE06": {"on_each_member's_sign": {"agree": 1, "disagree": 0, "too_close_to_tell": 1}, "on_each_pair's_order": {"agree": 1, "disagree": 0}, "mean_difference": 0.05, "mean_absolute_difference_as_percent_of_the_mean_size": 2.5, "mean_absolute_difference_in_changes_between_members_as_percent_of_their_mean_size": 2.8}, "r²SCAN against HSE06": {"on_each_member's_sign": {"agree": 1, "disagree": 0, "too_close_to_tell": 1}, "on_each_pair's_order": {"agree": 1, "disagree": 0}, "mean_difference": 0.35, "mean_absolute_difference_as_percent_of_the_mean_size": 17.5, "mean_absolute_difference_in_changes_between_members_as_percent_of_their_mean_size": 19.4}}}]}